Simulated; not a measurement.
{"property": "nucleation of a metal on a surface: a small cluster, flat against heaped", "metal": "Mo", "atoms": 2, "substrate": "Pt(111)", "series": ["Mo clusters on Pt(111), by the number of atoms", "Clusters of 2 atoms on Pt(111), by the metal", "Clusters of 2 Mo atoms, by the substrate"], "slab": "The slab was cut from the bulk crystal, and its lowest 32 atoms are held. Its cell has 64 atoms.", "method": "Plane-wave PAW DFT, with a dipole correction, a 3×3 k-mesh and 0.15 eV of Gaussian smearing, from which the energies are extrapolated to none. r²SCAN+rVV10 (cutoff 570 eV) chose the structures. RPBE (420 eV) and PBEsol (420 eV) relaxed those again wherever they give a value, with no wider search. Each of these has its own lattice constant. In the DFT code each final energy had a search for lower electronic states with collinear spins, which doesn't try every magnetic order. There is no spin–orbit, zero-point or thermal term, and no vibrations were calculated. The free atom is in each method's lowest state, which needn't be the real atom's.", "search": "The learned potentials PET-MAD-S v1.6.0 and PET-OMat-S v1.0.0 (with D3) relaxed 200 random, grown and altered starts, and any that split or came within 4.3 Å of its periodic image was dropped. r²SCAN+rVV10 at 450 eV on a 2×2 k-mesh shifted off Γ began to relax 7 of their low structures, and went on with 3, of which 2 had the full settings. A potential also chose some of the relaxations' steps, but every structure here ends on DFT's own forces (at most 0.06 eV/Å, or 0.08 in the other relaxed methods).", "definitions": "A cluster is heaped if an atom sits on top of others, or stands over 1.2 Å above one and clearly further from the slab, so an upright one counts. Any other is called flat, and can be tilted, puckered or even three-dimensional. Either may be a saddle. One under which a bond of the slab has parted counts apart, as reacted. Reactions, alloying and defects weren't searched for. But for their difference, the energies are of the lower of flat and heaped, and a positive binding is a gain.", "known_errors": "This method missed our own marks against measurements. In r²SCAN+rVV10, dimers' binding on metals had a median error of 47% (0.09 eV; always guessing the measured median gives 34%), too strong in 6 of 14, with the right sign in 10 of 11 changes over 0.1 eV. Lone atoms' binding, nearly all on metals, had a median error of 26% (0.53 eV; always guessing the measured median gives 15%), too strong in 21 of 26, with the right sign in 48 of 62 changes over 0.1 eV. Whether the flat cluster of six is the lower gave the observed wetting in 50 of 59 pairs, and wrongly said 'wets' in 9 and 'does not wet' in 0, while guessing that metals alone are wetted gets 50. No nitride, silica or passivated face was among these. A search of twice the effort from another seed, on 25 random pairs of this sort, ended over 0.1 eV lower for 8 of 129 structures and as much higher for 1 (by at most 1.2 eV, or 11% of that one's binding against free atoms). It found 6 forms that the first hadn't, and missed 3. With a denser mesh (and a metal one layer thicker) or a wider sheet, the binding per atom of 12 clusters of four against free atoms moved by at most 0.09 eV (2%). Heaped less flat moved by at most 0.11 eV (10% of its mean size), but for one case whose new search missed the lowest heap, by 2.0 eV.", "doubts": ["Some of these results are doubtful; see the notes after them."], "energies_eV": {"binding per atom, against lone adatoms": {"r²SCAN+rVV10": 0.15, "RPBE": 0.11, "PBEsol": 0.23}, "binding of the last atom, against a lone adatom": {"r²SCAN+rVV10": 0.29, "RPBE": 0.22, "PBEsol": 0.45}, "energy per atom over the bulk metal": {"r²SCAN+rVV10": 1.34, "RPBE": 1.24, "PBEsol": 1.45}, "binding per atom, against free atoms": {"r²SCAN+rVV10": 4.65, "RPBE": 4.41, "PBEsol": 5.67}}, "agreement_on_the_sign": {"binding per atom, against lone adatoms": "all 3 methods agree"}, "forms_not_found": {"heaped": "The potentials' search gave no heaped structure, so DFT tried none."}, "structures_in_r²SCAN+rVV10": {"surface_cell_ang": [[11.1, 0.0], [5.55, 9.62]], "flat": {"shape": "a line", "raised_atoms": 0, "distances_between_neighbours_ang": [2.18], "each_atom's_nearest_in_the_slab_ang": ["Pt 2.43, Pt 2.54, Pt 2.71", "Pt 2.42, Pt 2.53, Pt 2.70"], "heights_over_the_clean_slab's_highest_atom_but_H_ang": [1.9, 1.9], "largest_move_of_a_slab_atom_but_H_ang": 0.22, "bader_charge_e": 1.42, "atoms'_Hirshfeld_moments_muB": [0.0, 0.0], "moment_of_the_cell_muB": 0.0, "work_function_eV": 4.37, "binding_within_the_cluster_lifted_off_and_frozen_eV": 2.38, "binding_of_that_frozen_cluster_to_the_slab_eV": 6.92, "distance_to_its_periodic_image_ang": 8.9, "atoms_from_its_middle_ang": ["Mo -1.09 0.00 0.00", "Mo 1.09 0.00 0.00"], "nearest_slab_atoms_ang": ["Pt 1.38 -1.58 -1.82", "Pt -1.38 -1.58 -1.82", "Pt 0.00 1.20 -1.95", "Pt 2.83 1.00 -1.81", "Pt -2.83 1.00 -1.81"]}}, "lone_adatom": {"binding_against_the_free_atom_eV": {"r²SCAN+rVV10": 4.5, "RPBE": 4.3, "PBEsol": 5.44}, "in_r²SCAN+rVV10": {"each_atom's_nearest_in_the_slab_ang": ["Pt 2.32, Pt 2.32, Pt 2.32"], "heights_over_the_clean_slab's_highest_atom_but_H_ang": [1.55], "largest_move_of_a_slab_atom_but_H_ang": 0.28, "bader_charge_e": 1.04, "atoms'_Hirshfeld_moments_muB": [0.0], "moment_of_the_cell_muB": 0.0, "work_function_eV": 4.85}}, "free_atom's_unpaired_electrons": {"r²SCAN+rVV10": 6.0, "RPBE": 6.0, "PBEsol": 6.0}, "bulk_metal_cohesive_energy_eV": {"r²SCAN+rVV10": 5.99, "RPBE": 5.65, "PBEsol": 7.12}, "clean_slab_in_r²SCAN+rVV10": {"work_function_eV": 5.83}, "notes_on_the_results": {"doubts": ["The program questioned the state or energy of the lone adatom in r²SCAN+rVV10 (unconfirmed_nonmagnetic_state), the flat cluster in r²SCAN+rVV10 (unconfirmed_nonmagnetic_state) and the clean slab in r²SCAN+rVV10 (unconfirmed_nonmagnetic_state)."]}, "run_times": ["search for a cluster's structures on the learned potential PET-MAD-S v1.6.0, 2 runs (65 to 66 atoms): 197 to 220 s each on 8 vCPUs (AMD EPYC, Intel Xeon).", "search for a cluster's structures on the learned potential PET-OMat-S v1.0.0, 2 runs (65 to 66 atoms): 53 to 214 s each on 8 vCPUs (AMD EPYC, Intel Xeon).", "r²SCAN+rVV10 points of a first look at a cluster (first steps chosen on PET-MAD-S v1.6.0, corrected to them), in the DFT code, 6 runs (65 to 66 atoms): 300 to 966 s each on 8 vCPUs (AMD EPYC, Intel Xeon).", "r²SCAN+rVV10 points of a first look at a cluster (first steps chosen on PET-OMat-S v1.0.0, corrected to them), in the DFT code, 5 runs (65 to 66 atoms): 296 to 796 s each on 8 vCPUs (AMD EPYC, Intel Xeon).", "r²SCAN+rVV10 points that relax a cluster (first steps chosen on PET-MAD-S v1.6.0, corrected to them), in the DFT code, 3 runs (65 to 66 atoms): 102 to 824 s each on 8 vCPUs (Intel Xeon).", "r²SCAN+rVV10 points that relax a cluster, with the search for lower states (first steps chosen on PET-MAD-S v1.6.0, corrected to them), in the DFT code, 3 runs (65 to 66 atoms): 2,793 to 7,562 s each on 16 vCPUs (AMD EPYC, Intel Xeon).", "RPBE points that relax a cluster, with the search for lower states (first steps chosen on PET-MAD-S v1.6.0, corrected to them), in the DFT code, 2 runs (65 to 66 atoms): 495 to 566 s each on 16 vCPUs (AMD EPYC).", "PBEsol points that relax a cluster, with the search for lower states (first steps chosen on PET-MAD-S v1.6.0, corrected to them), in the DFT code, 2 runs (65 to 66 atoms): 421 to 460 s each on 16 vCPUs (AMD EPYC).", "r²SCAN+rVV10 single points of a cluster lifted off its slab, with the search for lower states, in the DFT code (2 atoms): 171 s on 8 vCPUs (AMD EPYC).", "r²SCAN+rVV10 relaxation of a bulk metal in the DFT code, 2 runs (1 atoms): 10 to 11 s each on 8 vCPUs (AMD EPYC).", "r²SCAN+rVV10 relaxation of a clean slab (64 atoms): 1,305 s on 16 vCPUs (AMD EPYC).", "test of whether clusters break a slab's bonds, on the learned potential PET-MAD-S v1.6.0 (68 atoms): 194 s on 4 vCPUs (AMD EPYC).", "test of whether clusters break a slab's bonds, on the learned potential PET-OMat-S v1.0.0 (68 atoms): 102 s on 4 vCPUs (AMD EPYC).", "RPBE relaxation of a bulk metal in the DFT code, 2 runs (1 atoms): 7 to 8 s each on 8 vCPUs (AMD EPYC).", "RPBE relaxation of a clean slab, 2 runs (64 atoms): 14 to 230 s each on 16 vCPUs (AMD EPYC).", "PBEsol relaxation of a bulk metal in the DFT code, 2 runs (1 atoms): 7 s each on 8 vCPUs (AMD EPYC).", "PBEsol relaxation of a clean slab, 2 runs (64 atoms): 18 to 236 s each on 16 vCPUs (AMD EPYC).", "r²SCAN+rVV10 single point of a clean slab, with the search for lower states, in the DFT code (64 atoms): 1,321 s on 16 vCPUs (AMD EPYC).", "r²SCAN+rVV10 states of a free atom in the DFT code (1 atoms): 34 s on 8 vCPUs (AMD EPYC).", "RPBE single point of a clean slab, with the search for lower states, in the DFT code (64 atoms): 271 s on 16 vCPUs (AMD EPYC).", "RPBE states of a free atom in the DFT code (1 atoms): 9 s on 8 vCPUs (AMD EPYC).", "PBEsol single point of a clean slab, with the search for lower states, in the DFT code (64 atoms): 246 s on 16 vCPUs (AMD EPYC).", "PBEsol states of a free atom in the DFT code (1 atoms): 10 s on 8 vCPUs (AMD EPYC)."]}